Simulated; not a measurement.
{"formula": "Sc2Zn2Ga", "space_group": "Cmmm", "property": "Bader charges", "method": {"name": "r²SCAN, with Bader's analysis of the density", "program": "our DFT code", "known_error": "In our tests on over 100 crystals, our DFT code's and VASP's mean charges of an element differed by 0.01 e in the median, and by about 0.3 e at most, in perchlorates, where our DFT code's match a calculation with all the electrons."}, "notes": ["A Bader charge is not an oxidation state: in a salt it's usually smaller, and in an alloy it also counts how the atoms share the space.", "Our own script averages the atoms' charges, and gives any maximum of the density on a bond between two like atoms of a non-metal or metalloid to those atoms.", "Electrons between the atoms, as in an electride, count as an atom's unless the density has a maximum there."], "values": {"mean_charges_e": {"Sc": 1.43, "Zn": -0.82, "Ga": -1.23}, "mean_basin_volumes_Å3": {"Sc": 12.2, "Zn": 19.3, "Ga": 25.4}}, "structure": {"cell": {"a": 4.215, "b": 13.226, "c": 3.171}, "sites": [["Sc", "4i", 0, 0.115, 0], ["Zn", "4j", 0, 0.2987, 0.5], ["Ga", "2c", 0.5, 0, 0.5]], "relaxed_in": "r²SCAN", "starting_structure": "a guess, made by putting other elements into a known structure and scaling its cell"}, "ground_state": {"method": "r²SCAN", "program": "our DFT code", "energy_above_hull_meV_per_atom": 65, "magnetic_order": "none"}, "run_times": {"this_property": ["Our DFT code, r²SCAN single point with Bader charges (5 atoms, 960 k-points): 19 s on 4 vCPUs (AMD EPYC)."]}}